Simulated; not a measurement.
{"material": "Pnma NaMgF₃(001) on Fm-3m PbSe(110)", "family": "junctions of semiconductors and insulators", "design": {"substrate": "PbSe", "film": "NaMgF3", "fit": 1}, "method": "One abrupt interface between two stoichiometric slabs in vacuum, at 0 K, with the film strained to the substrate. Indices are on the axes of each space group's standard setting. Each crystal was relaxed beforehand in r²SCAN+rVV10 in VASP. The learned potential PET-MAD ranked its faces and endings, and with D3 chose the arrangement, and but for magnetic metals and some other magnets set the film's thinning and inner displacements and each slab's far face, which DFT holds as they are. r²SCAN+rVV10 in our DFT code (PAW, 480 eV, dipole correction) relaxed up to 6 Å on each side of the interface, and the same atoms of each slab alone, for up to three pairs of endings. The values are those of the pair with the highest work of separation less the cost of its two cuts, which is the potential's less what the bare slabs gain in DFT. Band edges are those of the unstrained bulk crystals in HSE06, plus any spin–orbit shift, lined up by the atoms' potentials in each slab's middle, and followed to the interface along any field there. The spin–orbit shifts of PbSe are HSE06's own, on that build. They're how far the whole zone's edges move, against the mean potential, when the coupling is turned on.", "check_against_measurements": {"summary": "The valence offsets were compared with published measurements on 103 pairs, whatever face was measured, and the conduction offsets on 40, many of them derived from measured gaps. They were 0.91 and 0.93 eV off (root mean square). Half of the valence offsets were within 0.38 eV, but 19 missed by over 1 eV, and the worst by 3.9 eV. Sorted afterwards, those with a face that is said to be made neutral by a partly filled plane, or with a warning of a field, did no better than predicting no change, and those with a gap of over 6 eV were about 1.2 eV off. The work and the dipole are unchecked. About a fifth of the library was added after this comparison: most of its magnets, ordered alloys and semimetals, every crystal of over 24 atoms, and those with Pr, Nd or a noble gas.", "properties": {"valence offset": {"bar": "missed, with a mean error in a change of 0.92 eV, against a bar of 0.35 and 1.76 for predicting no change", "least_change_taken_as_resolved": "0.95 eV"}, "conduction offset": {"bar": "missed, with a mean error in a change of 0.70 eV, against a bar of 0.35 and 1.42 for predicting no change", "least_change_taken_as_resolved": "0.95 eV"}}}, "known_limit": "Our DFT code often warns that a k-mesh, which is shifted off Γ, lacks the crystal's symmetry. For 107 bulk crystals with that warning, the HSE06 gaps were within 0.1 eV of VASP's. Its effect on the slabs is untested.", "warnings": ["Nothing tests how far the two crystals would react in time, or whether this interface could be grown. Other faces, endings or oxygen contents can give very different values."], "caution": "Some of these results are doubtful; see the notes after them.", "substrate": {"formula": "PbSe", "space_group": "Fm-3m", "lattice_lengths_A": [6.145, 6.145, 6.145], "face": "(110)", "cells_in_the_ending": 1, "outer_planes_before_relaxing": "PbSe, PbSe at 2.2 Å", "on_the_relaxed_bare_face": "each element's outermost atom lies at a depth of 0.0 Å for Se and 0.0 Å for Pb", "hse06_gap_eV": 0.15, "r2scan_rvv10_gap_without_spin_orbit_coupling_eV": 0.57, "spin_orbit_coupling_included": true, "bare_ionisation_energy_eV": 4.62, "bare_electron_affinity_eV": 4.47}, "film": {"formula": "NaMgF3", "space_group": "Pnma", "lattice_lengths_A": [5.442, 7.553, 5.269], "face": "(001)", "cells_in_the_ending": 1, "outer_planes_before_relaxing": "F₂, F at 0.5 Å, Na₂Mg₂ at 1.0 Å, F at 1.6 Å", "on_the_relaxed_bare_face": "each element's outermost atom lies at a depth of 0.0 Å for F, 0.5 Å for Na and 0.9 Å for Mg", "note": "The lattice lengths are the unstrained crystal's, and the bare levels the strained film's.", "hse06_gap_eV": 9.61, "r2scan_rvv10_gap_without_spin_orbit_coupling_eV": 8.16, "spin_orbit_coupling_included": false, "bare_ionisation_energy_eV": 10.33, "bare_electron_affinity_eV": 0.72}, "fit": "2 cells of NaMgF₃(001) on 3 of PbSe(110), with [010] along [1-1-2], in 80.1 Å² and 206 atoms; the film is strained by −0.4% and −2.2% in the plane and +1.2% along its normal", "values": {"valence_offset_eV": -5.77, "conduction_offset_eV": 3.69, "work_of_separation_J_per_m2": 0.35, "shortest_distance_across_A": 2.77, "interface_dipole_eV": -0.06, "alignment": "straddling (type I), with the lower conduction edge in PbSe and the higher valence edge in PbSe"}, "standard_errors": {}, "definitions": {"valence_offset_eV": "The film's valence edge less the substrate's.", "conduction_offset_eV": "The film's conduction edge less the substrate's.", "work_of_separation_J_per_m2": "The energy to part the interface into two relaxed slabs, with the film still strained.", "shortest_distance_across_A": "The shortest distance between an atom of the substrate and one of the film.", "interface_dipole_eV": "How far joining raises the film's levels against the substrate's, from where a common vacuum level puts them."}, "search": ["the learned potential PET-MAD, with D3's dispersion, relaxed 32 placings, and has a work of separation of 0.39 J/m² for this one", "PbSe ends, before relaxing and in one cell of its face, in PbSe, PbSe at 2.2 Å", "NaMgF₃ ends, before relaxing and in one cell of its face, in F₂, F at 0.5 Å, Na₂Mg₂ at 1.0 Å, F at 1.6 Å"], "other_endings": [], "bonding": "shortest distance across 2.77 Å (F–Pb, the film's atom first); contacts within 1.17 times their covalent radii and 0.7 Å of both atoms' shortest: Na–Se 2.5 per nm² at 3.01–3.18 Å, Na–Pb 1.2 per nm² at 3.35 Å", "structure": {"cell_A": [[4.345, 6.145, 0.0], [-8.69, 6.145, 0.0], [0.0, 0.0, 56.0]], "symbols": "Pb Se Pb Se Pb Se Pb Se Pb Se Pb Se Pb Se Pb Se Pb Se Pb Se Pb Se Pb Se Pb Se Pb Se Pb Se Pb Se Pb Se Pb Se Pb Se Pb Se Pb Se Pb Se Pb Se Pb Se Pb Se Pb Se Pb Se Pb Se Pb Se Pb Se Pb Se Pb Se Pb Se F F F Na Mg Mg Na F F F F F F Na Mg Mg Na F F F F F F Na Mg Mg Na F F F F F F Na Mg Mg Na F F F F F F Na Mg Mg Na F F F F F F Na Mg Mg Na F F F F F F Na Mg Mg Na F F F F F F Na Mg Mg Na F F F F F F Na Mg Mg Na F F F F F F Na Mg Mg Na F F F F F F Na Mg Mg Na F F F F F F Na Mg Mg Na F F F F F F Na Mg Mg Na F F F F F F Na Mg Mg Na F F F", "substrate_atoms": 66, "positions_from_the_learned_potential_A": [[-4.34, 6.34, 7.18], [-4.35, 9.13, 7.14], [-2.18, 9.23, 9.09], [-2.17, 6.14, 9.11], [-4.34, 6.17, 11.49], [-4.34, 9.18, 11.49], [-2.17, 9.22, 13.58], [-2.17, 6.14, 13.58], [-4.35, 6.14, 15.75], [-4.35, 9.22, 15.75], [-2.17, 9.22, 17.92], [-2.17, 6.14, 17.92], [-4.35, 6.14, 20.09], [-4.35, 9.22, 20.09], [-2.17, 9.22, 22.27], [-2.17, 6.14, 22.27], [-4.31, 6.19, 24.35], [-4.35, 9.17, 24.31], [-2.14, 9.22, 26.63], [-2.18, 6.15, 26.69], [-4.43, 6.42, 28.62], [-4.31, 9.18, 28.47], [0.0, 0.2, 7.18], [-0.0, 2.99, 7.14], [2.17, 3.08, 9.09], [-6.52, 6.14, 9.11], [0.0, 0.03, 11.49], [0.0, 3.04, 11.49], [2.17, 3.07, 13.58], [-6.52, 6.14, 13.58], [0.0, 0.0, 15.75], [0.0, 3.07, 15.75], [2.17, 3.07, 17.92], [-6.52, 6.14, 17.92], [0.0, 0.0, 20.09], [0.0, 3.07, 20.09], [2.17, 3.07, 22.27], [-6.52, 6.14, 22.27], [-0.05, 0.07, 24.37], [-0.06, 3.03, 24.38], [2.12, 3.13, 26.68], [-6.52, 6.16, 26.69], [-8.61, 6.2, 28.66], [0.17, 2.92, 28.81], [0.0, 6.34, 7.18], [-0.0, 9.13, 7.14], [-2.18, 3.08, 9.09], [2.17, 6.14, 9.11], [0.0, 6.17, 11.49], [0.0, 9.18, 11.49], [-2.17, 3.07, 13.58], [2.17, 6.14, 13.58], [0.0, 6.14, 15.75], [-4.35, 3.07, 15.75], [-2.17, 3.07, 17.92], [2.17, 6.14, 17.92], [0.0, 6.14, 20.09], [-4.35, 3.07, 20.09], [-2.17, 3.07, 22.27], [2.17, 6.14, 22.27], [0.01, 6.21, 24.43], [-4.27, 3.03, 24.36], [-2.14, 3.1, 26.92], [2.14, 6.2, 26.76], [-0.08, 6.4, 28.77], [-0.17, 9.26, 28.78], [2.51, 6.42, 48.86], [0.43, 3.47, 48.86], [-7.78, 6.88, 48.54], [0.66, 5.53, 48.05], [1.66, 2.42, 47.89], [3.91, 5.61, 47.89], [-1.51, 2.45, 48.33], [-1.26, 6.87, 47.9], [1.08, 7.88, 46.91], [-1.43, 4.34, 46.9], [3.33, 6.31, 46.21], [0.8, 2.74, 46.22], [0.84, 5.39, 45.79], [-3.43, 3.8, 45.25], [-0.39, 3.96, 45.26], [1.78, 7.03, 45.26], [2.68, 4.08, 45.23], [-1.61, 2.51, 44.76], [0.27, 7.64, 44.17], [-1.47, 5.18, 44.17], [2.42, 6.11, 43.63], [0.69, 3.66, 43.63], [0.55, 0.98, 43.08], [0.45, 5.66, 42.63], [-6.93, 8.57, 42.56], [-4.75, 11.65, 42.56], [-1.27, 2.27, 42.5], [-1.37, 6.95, 42.04], [1.11, 7.97, 41.49], [-1.51, 4.27, 41.49], [3.28, 6.43, 40.97], [0.67, 2.74, 40.97], [0.8, 5.41, 40.42], [-3.44, 3.81, 39.96], [-0.41, 3.97, 39.9], [1.76, 7.04, 39.9], [2.63, 4.12, 39.83], [-1.62, 2.52, 39.38], [0.25, 7.65, 38.83], [-1.49, 5.19, 38.83], [2.42, 6.11, 38.3], [0.69, 3.66, 38.3], [0.55, 0.98, 37.75], [0.45, 5.66, 37.29], [-6.93, 8.57, 37.23], [-4.75, 11.65, 37.23], [-1.27, 2.27, 37.17], [-1.37, 6.95, 36.71], [1.09, 7.97, 36.13], [-1.52, 4.27, 36.13], [3.27, 6.46, 35.63], [0.66, 2.74, 35.61], [0.8, 5.39, 35.01], [-3.49, 3.84, 34.57], [-0.43, 3.94, 34.54], [1.75, 7.06, 34.54], [2.63, 4.06, 34.54], [-1.7, 2.56, 33.95], [0.2, 7.65, 33.45], [-1.51, 5.26, 33.54], [2.47, 6.11, 33.0], [0.57, 3.52, 32.87], [0.34, 1.06, 31.9], [0.62, 5.5, 31.96], [-6.88, 8.53, 31.79], [-4.75, 11.56, 31.99], [-1.44, 2.55, 31.63], [-1.75, 7.25, 31.15], [1.1, 7.44, 30.95], [-1.23, 4.69, 30.88], [-1.83, 9.49, 48.86], [-3.92, 6.55, 48.86], [-3.44, 3.81, 48.54], [-3.69, 8.6, 48.05], [-2.68, 5.49, 47.89], [-0.43, 8.68, 47.89], [-5.85, 5.52, 48.33], [-5.6, 9.95, 47.9], [-3.27, 10.95, 46.91], [-5.78, 7.41, 46.9], [-1.02, 9.38, 46.21], [-3.55, 5.81, 46.22], [-3.5, 8.46, 45.79], [-7.78, 6.87, 45.25], [-4.74, 7.03, 45.26], [-2.56, 10.1, 45.26], [-1.66, 7.16, 45.23], [-5.96, 5.59, 44.76], [-4.08, 10.71, 44.17], [-5.82, 8.25, 44.17], [-1.92, 9.18, 43.63], [-3.66, 6.73, 43.63], [-3.79, 4.06, 43.08], [-3.89, 8.73, 42.63], [-2.58, 5.5, 42.56], [-0.41, 8.57, 42.56], [-5.62, 5.35, 42.5], [-5.71, 10.02, 42.04], [-3.24, 11.04, 41.49], [-5.85, 7.35, 41.49], [-1.06, 9.5, 40.97], [-3.68, 5.81, 40.97], [-3.54, 8.49, 40.42], [-7.79, 6.88, 39.96], [-4.75, 7.04, 39.9], [-2.58, 10.11, 39.9], [-1.72, 7.2, 39.83], [-5.96, 5.59, 39.38], [-4.1, 10.72, 38.83], [-5.83, 8.27, 38.83], [-1.92, 9.18, 38.3], [-3.66, 6.73, 38.3], [-3.79, 4.06, 37.75], [-3.89, 8.73, 37.29], [-2.58, 5.5, 37.23], [-0.41, 8.57, 37.23], [-5.62, 5.35, 37.17], [-5.71, 10.02, 36.71], [-3.23, 11.02, 36.15], [-5.84, 7.36, 36.13], [-1.07, 9.46, 35.59], [-3.66, 5.83, 35.59], [-3.54, 8.49, 34.99], [-7.8, 6.89, 34.62], [-4.76, 7.06, 34.52], [-2.56, 10.11, 34.53], [-1.68, 7.24, 34.58], [-5.96, 5.59, 34.04], [-4.1, 10.79, 33.58], [-5.98, 8.21, 33.48], [-1.83, 9.32, 32.81], [-3.75, 6.71, 32.84], [-3.73, 4.08, 32.03], [-3.68, 8.69, 31.45], [-2.47, 5.59, 31.95], [-0.34, 8.49, 31.77], [-5.75, 5.36, 31.84], [2.74, 4.04, 31.36], [-3.31, 10.94, 30.92], [-5.69, 7.35, 30.84]], "relaxed_positions_A": [[-4.34, 6.34, 7.18], [-4.35, 9.13, 7.14], [-2.18, 9.23, 9.09], [-2.17, 6.14, 9.11], [-4.34, 6.17, 11.49], [-4.34, 9.18, 11.49], [-2.17, 9.22, 13.58], [-2.17, 6.14, 13.58], [-4.35, 6.14, 15.75], [-4.35, 9.22, 15.75], [-2.17, 9.22, 17.92], [-2.17, 6.14, 17.92], [-4.35, 6.14, 20.09], [-4.35, 9.22, 20.09], [-2.17, 9.22, 22.27], [-2.17, 6.14, 22.27], [-4.32, 6.19, 24.33], [-4.36, 9.18, 24.33], [-2.14, 9.23, 26.61], [-2.17, 6.13, 26.69], [-4.4, 6.39, 28.6], [-4.31, 9.16, 28.47], [0.0, 0.2, 7.18], [-0.0, 2.99, 7.14], [2.17, 3.08, 9.09], [-6.52, 6.14, 9.11], [0.0, 0.03, 11.49], [0.0, 3.04, 11.49], [2.17, 3.07, 13.58], [-6.52, 6.14, 13.58], [0.0, 0.0, 15.75], [0.0, 3.07, 15.75], [2.17, 3.07, 17.92], [-6.52, 6.14, 17.92], [0.0, 0.0, 20.09], [0.0, 3.07, 20.09], [2.17, 3.07, 22.27], [-6.52, 6.14, 22.27], [-0.04, 0.07, 24.34], [-0.05, 3.03, 24.4], [2.12, 3.12, 26.68], [-6.51, 6.13, 26.67], [-8.62, 6.17, 28.61], [0.17, 2.89, 28.84], [0.0, 6.34, 7.18], [-0.0, 9.13, 7.14], [-2.18, 3.08, 9.09], [2.17, 6.14, 9.11], [0.0, 6.17, 11.49], [0.0, 9.18, 11.49], [-2.17, 3.07, 13.58], [2.17, 6.14, 13.58], [0.0, 6.14, 15.75], [-4.35, 3.07, 15.75], [-2.17, 3.07, 17.92], [2.17, 6.14, 17.92], [0.0, 6.14, 20.09], [-4.35, 3.07, 20.09], [-2.17, 3.07, 22.27], [2.17, 6.14, 22.27], [0.01, 6.21, 24.38], [-4.26, 3.04, 24.38], [-2.13, 3.1, 26.89], [2.15, 6.17, 26.71], [-0.05, 6.39, 28.7], [-0.15, 9.24, 28.77], [2.5, 6.43, 48.84], [0.41, 3.49, 48.83], [-7.8, 6.89, 48.51], [0.64, 5.54, 48.03], [1.65, 2.43, 47.87], [3.9, 5.62, 47.87], [-1.52, 2.46, 48.31], [-1.27, 6.88, 47.87], [1.06, 7.89, 46.89], [-1.44, 4.35, 46.88], [3.32, 6.32, 46.19], [0.79, 2.75, 46.19], [0.83, 5.4, 45.77], [-3.44, 3.81, 45.22], [-0.4, 3.97, 45.24], [1.77, 7.04, 45.24], [2.67, 4.1, 45.2], [-1.62, 2.52, 44.74], [0.25, 7.65, 44.15], [-1.49, 5.19, 44.15], [2.41, 6.12, 43.61], [0.68, 3.67, 43.61], [0.54, 0.99, 43.06], [0.44, 5.67, 42.61], [-6.94, 8.59, 42.54], [-4.77, 11.66, 42.54], [-1.28, 2.28, 42.48], [-1.38, 6.96, 42.02], [1.1, 7.98, 41.47], [-1.52, 4.28, 41.47], [3.27, 6.44, 40.95], [0.65, 2.75, 40.95], [0.79, 5.42, 40.39], [-3.45, 3.82, 39.94], [-0.42, 3.98, 39.87], [1.75, 7.05, 39.87], [2.61, 4.14, 39.81], [-1.63, 2.53, 39.36], [0.24, 7.66, 38.8], [-1.5, 5.21, 38.8], [2.41, 6.12, 38.28], [0.68, 3.67, 38.28], [0.54, 0.99, 37.73], [0.44, 5.67, 37.27], [-6.94, 8.59, 37.21], [-4.77, 11.66, 37.21], [-1.28, 2.28, 37.14], [-1.38, 6.96, 36.69], [1.09, 7.97, 36.13], [-1.51, 4.28, 36.14], [3.27, 6.48, 35.62], [0.65, 2.75, 35.6], [0.78, 5.41, 35.02], [-3.52, 3.86, 34.49], [-0.45, 3.96, 34.52], [1.73, 7.07, 34.52], [2.6, 4.09, 34.49], [-1.71, 2.57, 33.95], [0.19, 7.7, 33.46], [-1.55, 5.27, 33.54], [2.45, 6.09, 33.0], [0.59, 3.55, 32.88], [0.35, 1.08, 31.98], [0.67, 5.46, 31.84], [-6.89, 8.54, 31.76], [-4.75, 11.57, 31.97], [-1.44, 2.56, 31.57], [-1.76, 7.27, 31.16], [1.11, 7.45, 30.97], [-1.23, 4.69, 30.89], [-1.84, 9.51, 48.84], [-3.93, 6.56, 48.83], [-3.45, 3.82, 48.51], [-3.7, 8.61, 48.03], [-2.7, 5.51, 47.87], [-0.44, 8.69, 47.87], [-5.87, 5.53, 48.31], [-5.62, 9.96, 47.87], [-3.28, 10.96, 46.89], [-5.79, 7.42, 46.88], [-1.03, 9.39, 46.19], [-3.56, 5.82, 46.19], [-3.52, 8.47, 45.77], [-7.79, 6.89, 45.22], [-4.75, 7.04, 45.24], [-2.58, 10.11, 45.24], [-1.68, 7.17, 45.2], [-5.97, 5.6, 44.74], [-4.09, 10.72, 44.15], [-5.83, 8.26, 44.15], [-1.94, 9.19, 43.61], [-3.67, 6.74, 43.61], [-3.81, 4.07, 43.06], [-3.91, 8.75, 42.61], [-2.59, 5.51, 42.54], [-0.42, 8.59, 42.54], [-5.63, 5.36, 42.48], [-5.73, 10.03, 42.02], [-3.25, 11.05, 41.47], [-5.87, 7.36, 41.47], [-1.08, 9.51, 40.95], [-3.69, 5.82, 40.95], [-3.56, 8.5, 40.39], [-7.8, 6.89, 39.94], [-4.77, 7.05, 39.87], [-2.59, 10.12, 39.87], [-1.73, 7.21, 39.81], [-5.98, 5.6, 39.36], [-4.11, 10.73, 38.8], [-5.85, 8.28, 38.8], [-1.94, 9.19, 38.28], [-3.67, 6.74, 38.28], [-3.81, 4.07, 37.73], [-3.91, 8.75, 37.27], [-2.59, 5.51, 37.21], [-0.42, 8.59, 37.21], [-5.63, 5.36, 37.14], [-5.73, 10.03, 36.69], [-3.24, 11.02, 36.16], [-5.84, 7.38, 36.14], [-1.07, 9.49, 35.58], [-3.68, 5.83, 35.58], [-3.54, 8.49, 34.99], [-7.85, 6.93, 34.52], [-4.78, 7.07, 34.5], [-2.58, 10.12, 34.51], [-1.7, 7.25, 34.53], [-5.98, 5.61, 34.03], [-4.12, 10.81, 33.59], [-5.99, 8.23, 33.48], [-1.84, 9.32, 32.82], [-3.75, 6.72, 32.85], [-3.75, 4.09, 32.03], [-3.68, 8.7, 31.38], [-2.49, 5.61, 31.91], [-0.34, 8.5, 31.74], [-5.74, 5.37, 31.83], [2.73, 4.06, 31.35], [-3.3, 10.94, 30.94], [-5.68, 7.36, 30.87]], "largest_force_eV_per_A": 0.044}, "notes_on_the_results": {"warnings": ["Spin–orbit coupling may close or invert PbSe's gap, so its edges may be out by a few tenths of an eV.", "The comparison with measurements had no search of the whole zone, and took every spin–orbit shift from r²SCAN, so it doesn't test how the edges of PbSe are found here."]}, "run_times": ["structure search with the learned potential PET-MAD and D3 (206 atoms): 437 s on 16 vCPUs (AMD EPYC).", "r²SCAN+rVV10 potentials and edges of a bulk crystal in our DFT code, 2 runs (2 to 20 atoms): 4 to 5 s each on 16 vCPUs (AMD EPYC).", "HSE06 band edges of a bulk crystal in our DFT code, 2 runs (2 to 20 atoms): 6 to 13 s each on 16 vCPUs (AMD EPYC).", "r²SCAN+rVV10 relaxation of a slab in our DFT code, 3 runs (66 to 206 atoms): 46 to 1,263 s each on 16 vCPUs (AMD EPYC, Intel Xeon).", "r²SCAN+rVV10 single point of a slab in our DFT code, 3 runs (66 to 206 atoms): 57 to 715 s each on 16 vCPUs (AMD EPYC, Intel Xeon).", "HSE06 band edges of PbSe, at listed points and over the zone, in our DFT code (2 atoms): 9 s on 16 vCPUs (Intel Xeon).", "HSE06 band edges of PbSe over the zone, without and with spin–orbit coupling, each started from r²SCAN, in our DFT code (2 atoms): 41 s on 16 vCPUs (Intel Xeon).", "HSE06 band edges of NaMgF₃, at listed points and over the zone, in our DFT code (20 atoms): 14 s on 16 vCPUs (AMD EPYC)."]}